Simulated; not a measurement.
{"property": "how strain changes a point defect's energies", "host": "germanium", "formula": "Ge", "defect": "Al on a site of Ge paired with an interstitial F", "symbol": "Al_Ge–F_i", "method": "Plane-wave PAW DFT, in a supercell of 256 sites with one k-point away from Γ, Gaussian smearing of 0.01 eV and no symmetry, at 0 K and without vibrations, dispersion or spin–orbit coupling. Each charge starts from its own lowest site, structure and spin, which a search of many sites, rebonded shapes and random moves had found in r²SCAN and HSE06, without strain and with an older build. HSE06 relaxed the atoms to 0.005 eV/Å without strain, and to 0.01 at each strain of the series. DD-r²SCAN and r²SCAN each moved the atoms again, without strain. Each method has its own lattice and elastic constants, and its cutoff's middle is 510 eV in HSE06, 570 eV in DD-r²SCAN and 570 eV in r²SCAN. DD-r²SCAN is a dielectric-dependent global hybrid on r²SCAN, whose 5.8% of exact exchange is the inverse of r²SCAN's optical permittivity. Each relaxed cell was searched for lower electronic states. A strained one starts from the unstrained structure and magnetic order, so another form may come lower under strain. Dipoles come from the stress less the perfect supercell's, averaged over the defect's own symmetry. Charged formation energies have Kumagai and Oba's correction, with r²SCAN's static permittivity and its slope in the strain. Their dipoles take the band edge's own slope, in place of the program's estimated offset.", "known_error": "Against measurements, and as a share of their mean size, HSE06 missed the volumes of 12 dopants in Si, Ge, GaAs and diamond by 20% on average, the pressure shifts of 16 levels in Si, Ge, GaAs and InP by 19%, and the traceless dipoles of 6 defects in Si and diamond by 26%, with every clear sign right. Most of those levels' shifts are largely the band's own. No other host was checked, and so no oxide or nitride.", "definitions": "Strain and stress are positive in tension. The conventional cell's a lies along x and its b in the plane of x and y, and tensors are listed as xx, yy, zz, yz, xz and xy. The elastic dipole is minus the formation energy's slope in the strain, with the atoms' chemical potentials fixed. The relaxation volume is that energy's slope in the pressure, where 1 Å³ is 6.24 meV/GPa. It's the crystal's change of volume at a fixed number of sites. An atom's listed neighbours are only its nearest, and may leave out bonds that are over about a tenth longer. A charged defect's values depend on where its electrons go, and have the Fermi level tied to the valence band's top unless they name the conduction band. Where a strain splits either edge, dipoles and slopes take its mean, while the series takes the highest valence state and the lowest conduction one. Germanium's gap and conduction edge are taken at L, as in the real crystal, though a method can put Γ lower. Under biaxial strain the crystal is a film on the named plane with a free face, and under uniaxial stress a bar along the named direction with free sides, both by linear elasticity. Slopes are for the printed orientation under each equivalent plane or direction. The series takes at each sign the one that lowers the energy most, as if the defect could turn. Each charge is oriented and turned by itself, so the difference of two charges' printed slopes needn't be a level's.", "notes": ["In this host relaxation volumes, and the slopes that follow from them, depend on the supercell's size. In r²SCAN a larger supercell changed 9 of 13 tested states' relaxation volumes in this host by 12 to 36%.", "At a biaxial strain of -2% in HSE06, the charge 0 may have changed its form, as an atom moved 0.34 Å."], "host_crystal": {"space_group": "Fd-3m", "a_b_c_Å": {"HSE06": [5.686, 5.686, 5.686], "DD-r²SCAN": [5.667, 5.667, 5.667], "r²SCAN": [5.676, 5.676, 5.676]}, "volume_per_atom_Å3": {"HSE06": 22.98, "DD-r²SCAN": 22.75, "r²SCAN": 22.86}, "bulk_modulus_GPa": {"HSE06": 72, "DD-r²SCAN": 74, "r²SCAN": 72}, "elastic_constants_in_HSE06_GPa": {"C11": 128, "C12": 44, "C44": 68}, "band_gap_eV": {"HSE06": 0.74, "DD-r²SCAN": 0.67, "r²SCAN": 0.43}, "gap_under_pressure_meV_per_GPa": {"HSE06": 51.2, "DD-r²SCAN": 48.4, "r²SCAN": 46.5}, "dipole_to_add_per_unit_charge_for_the_conduction_band_in_HSE06_eV": [3.7, 3.7, 3.7, 0.0, 0.0, 0.0]}, "states": [{"charge": 0, "net_spin_μB": 0, "structure_in_HSE06": {"point_group_within_0.04_Å": "m", "in_words": "One Al has 1 F at 1.75 Å and 3 Ge at 2.43 Å, and lies 0.48 Å from a site of Ge, which in the perfect crystal has 4 neighbours at a mean 2.46 Å. One F lies between the sites, with 1 Al at 1.75 Å and 1 Ge at 1.88 Å. One Ge has 1 F at 1.88 Å and 3 Ge at 2.44 Å, and lies 0.68 Å from a site of Ge, which in the perfect crystal has 4 neighbours at a mean 2.46 Å.", "nearest_atoms_Å": ["Al 1.05 1.03 1.03", "Ge -1.05 -1.06 -1.07", "F 0.00 0.03 0.05", "Ge 2.27 2.25 -0.68", "Ge 2.28 -0.67 2.25", "Ge -0.65 2.27 2.26", "Ge -2.19 -2.21 0.76", "Ge 0.79 -2.20 -2.21", "Ge -2.19 0.77 -2.21"]}, "Bader_charges_and_volumes_in_HSE06": "Al +2.08 e and 7.2 Å³; F -0.91 e and 14.8 Å³; Ge +0.42 e and 20.2 Å³", "elastic_dipole_eV": {"HSE06": [8.4, 8.4, 8.4, 2.9, 2.9, 2.9], "DD-r²SCAN": [8.2, 8.3, 8.3, 2.9, 2.8, 2.8], "r²SCAN": [8.0, 8.1, 8.1, 2.8, 2.7, 2.7]}, "relaxation_volume_Å3": {"HSE06": 18.6, "DD-r²SCAN": 18.0, "r²SCAN": 18.0}, "slopes_of_the_formation_energy": {"meV_per_%_of_biaxial_strain": {"(0 0 1), (0 1 0), (1 0 0)": {"HSE06": -109, "DD-r²SCAN": -108, "r²SCAN": -105}}, "meV_per_%_of_strain_under_uniaxial_stress": {"[1 1 0], [0 1 1], [1 0 1]": {"HSE06": -83, "DD-r²SCAN": -82, "r²SCAN": -79}, "[1 -1 0], [1 0 -1], [0 1 -1]": {"HSE06": -24, "DD-r²SCAN": -24, "r²SCAN": -24}}}}, {"charge": -2, "net_spin_μB": 0, "structure_in_HSE06": {"point_group_within_0.04_Å": "3m", "in_words": "One Al has 1 F at 1.80 Å and 4 Ge at 2.46 to 2.60 Å, and lies 0.38 Å from a site of Ge, which in the perfect crystal has 4 neighbours at a mean 2.46 Å. One F lies between the sites, with 1 Al at 1.80 Å.", "nearest_atoms_Å": ["Al -0.52 -0.52 0.52", "F 0.52 0.52 -0.52", "Ge 0.69 -2.29 -0.69", "Ge -2.29 0.69 -0.69", "Ge 0.69 0.69 2.29", "Ge -2.02 -2.02 2.02"]}, "Bader_charges_and_volumes_in_HSE06": "Al +2.09 e and 6.7 Å³; F -0.95 e and 11.6 Å³", "elastic_dipole_eV": {"HSE06": [5.1, 5.1, 5.1, 1.9, 1.9, -1.9], "DD-r²SCAN": [5.1, 5.1, 5.1, 2.0, 2.0, -2.0], "r²SCAN": [4.9, 4.9, 4.9, 2.0, 2.0, -2.0]}, "relaxation_volume_Å3": {"HSE06": 11.4, "DD-r²SCAN": 11.1, "r²SCAN": 10.9}, "relaxation_volume_with_the_Fermi_level_at_the_conduction_band_Å3": {"HSE06": -5.0, "DD-r²SCAN": -4.4, "r²SCAN": -4.0}, "slopes_of_the_formation_energy": {"meV_per_%_of_biaxial_strain": {"(0 0 1), (0 1 0), (1 0 0)": {"HSE06": -67, "DD-r²SCAN": -67, "r²SCAN": -64}}, "meV_per_%_of_strain_under_uniaxial_stress": {"[1 1 0], [1 0 -1], [0 1 -1]": {"HSE06": -13, "DD-r²SCAN": -12, "r²SCAN": -11}, "[1 -1 0], [0 1 1], [1 0 1]": {"HSE06": -52, "DD-r²SCAN": -53, "r²SCAN": -51}}}}], "levels": [{"transition": "(0/-2)", "above_the_valence_band_eV": {"HSE06": 0.59, "DD-r²SCAN": 0.49, "r²SCAN": 0.36}, "growth_of_its_distance_from_the_valence_band_meV_per_GPa": {"HSE06": -22, "DD-r²SCAN": -22, "r²SCAN": -22}, "growth_of_its_distance_from_the_conduction_band_meV_per_GPa": {"HSE06": 74, "DD-r²SCAN": 70, "r²SCAN": 69}}], "agreement_of_the_methods": "Each of the defect's volumes and slopes has 3 methods. Of the 11 that aren't close to zero, they agree on every sign, and their range is a median 4% of the largest size. They agree on the order of the charges' volumes.", "series_in_HSE06": {"hydrostatic_pressure": {"volume_change_%": [-1.5, 0.0, 1.5], "pressure_GPa": [1.12, 0.0, -1.04], "band_gap_eV": [0.796, 0.74, 0.686], "charge_0": {"change_in_formation_energy_meV": [127, 0, -124], "mean_distance_from_Al_to_its_1_nearest_F_Å": [1.748, 1.748, 1.751], "mean_distance_from_F_to_its_1_nearest_Al_Å": [1.748, 1.748, 1.751]}, "charge_-2": {"change_in_formation_energy_meV": [75, 0, -75], "mean_distance_from_Al_to_its_1_nearest_F_Å": [1.802, 1.801, 1.8], "mean_distance_from_F_to_its_1_nearest_Al_Å": [1.802, 1.801, 1.8]}, "(0/-2)_above_the_valence_band_eV": [0.569, 0.595, 0.619]}, "biaxial_strain_on_(0 0 1)_unless_another_is_named": {"strain_%": [-2.0, -1.0, 0.0, 1.0, 2.0], "stress_GPa": [-3.05, -1.47, 0.0, 1.36, 2.62], "volume_change_per_unit_strain": 1.3, "band_gap_eV": [0.714, 0.735, 0.74, 0.598, 0.45], "rise_of_the_valence_top_beyond_its_mean_slope_meV": [102, 49, 0, 90, 178], "what_spin–orbit_coupling_would_add_to_that_rise_meV": [1, 1, 0, -35, -53], "charge_0": {"change_in_formation_energy_meV": [210, 107, 0, -109, -218], "mean_distance_from_Al_to_its_1_nearest_F_Å": [1.75, 1.749, 1.748, 1.751, 1.753], "mean_distance_from_F_to_its_1_nearest_Al_Å": [1.75, 1.749, 1.748, 1.751, 1.753]}, "charge_-2": {"change_in_formation_energy_meV": [-73, -31, 0, -247, -489], "mean_distance_from_Al_to_its_1_nearest_F_Å": [1.802, 1.802, 1.801, 1.8, 1.798], "mean_distance_from_F_to_its_1_nearest_Al_Å": [1.802, 1.802, 1.801, 1.8, 1.798]}, "(0/-2)_above_the_valence_band_eV": [0.453, 0.525, 0.595, 0.526, 0.46], "notes": ["At +2%, (0/-2) lies in the conduction band, so the charge -2 isn't stable in the gap there, though the supercell holds it."]}, "uniaxial_stress_along_[1 1 0]_unless_another_is_named": {"strain_%": [-1.0, 0.0, 1.0], "stress_GPa": [-1.42, 0.0, 1.35], "volume_change_per_unit_strain": 0.64, "band_gap_eV": [0.639, 0.74, 0.615], "rise_of_the_valence_top_beyond_its_mean_slope_meV": [68, 0, 43], "what_spin–orbit_coupling_would_add_to_that_rise_meV": [-26, 0, -11], "charge_0": {"direction": ["[1 -1 0]", null, "[1 1 0]"], "change_in_formation_energy_meV": [24, 0, -83], "mean_distance_from_Al_to_its_1_nearest_F_Å": [1.748, 1.748, 1.75], "mean_distance_from_F_to_its_1_nearest_Al_Å": [1.748, 1.748, 1.75]}, "charge_-2": {"direction": ["[1 1 0]", null, "[1 -1 0]"], "change_in_formation_energy_meV": [-124, 0, -140], "mean_distance_from_Al_to_its_1_nearest_F_Å": [1.799, 1.801, 1.798], "mean_distance_from_F_to_its_1_nearest_Al_Å": [1.799, 1.801, 1.798]}, "(0/-2)_above_the_valence_band_eV": [0.521, 0.595, 0.566]}}, "run_times": ["HSE06 relaxation and search for lower states of the perfect supercell, in the DFT code (256 atoms): 115 s on one H200.", "HSE06 relaxation and search for lower states, in the DFT code, 2 runs (257 atoms): 137 to 153 s each on one H100.", "HSE06 relaxations and searches for lower states under strain of the perfect supercell, in the DFT code (256 atoms): 223 s on one H100.", "HSE06 relaxations and searches for lower states under strain of the perfect supercell, in the DFT code, 3 runs (256 atoms): 217 to 415 s each on one H200.", "HSE06 relaxations and searches for lower states under strain, in the DFT code, 2 runs (257 atoms): 1,089 to 1,111 s each on one H100.", "DD-r²SCAN relaxation and search for lower states of the perfect supercell, in the DFT code (256 atoms): 132 s on one H200.", "DD-r²SCAN relaxation and search for lower states, in the DFT code, 2 runs (257 atoms): 160 to 171 s each on one H100.", "r²SCAN relaxation and search for lower states of the perfect supercell, in the DFT code (256 atoms): 295 s on 32 vCPUs (AMD EPYC).", "r²SCAN relaxation and search for lower states, in the DFT code, 2 runs (257 atoms): 717 to 893 s each on 32 vCPUs (AMD EPYC 9755)."]}